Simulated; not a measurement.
{"material": "Pm-3m ScPt₃(100) on C2/m In₂Si₂O₇(110)", "family": "metals on semiconductors and insulators", "design": {"substrate": "In2Si2O7", "film": "ScPt3", "fit": 1}, "method": "One abrupt interface between two stoichiometric slabs in vacuum, at 0 K, with the film strained to the substrate. Indices are on the axes of each space group's standard setting. Each crystal was relaxed beforehand in r²SCAN+rVV10 in VASP. The learned potential PET-MAD ranked its faces and endings, and with D3 chose the arrangement, and but for magnetic metals and some other magnets set the film's thinning and inner displacements and each slab's far face, which DFT holds as they are. r²SCAN+rVV10 in our DFT code (PAW, 480 eV, dipole correction) relaxed up to 6 Å on each side of the interface, and the same atoms of each slab alone, for up to three pairs of endings. The values are those of the pair with the highest work of separation less the cost of its two cuts, which is the potential's less what the bare slabs gain in DFT. Band edges are those of the unstrained bulk crystals in HSE06, plus any spin–orbit shift from r²SCAN in VASP, lined up by the atoms' potentials in each slab's middle, and followed to the interface along any field there.", "check_against_measurements": {"summary": "The barriers were compared with published measurements on 249 pairs, whatever face was measured and with a pair's two barriers related by its measured gap, and were 0.45 eV off for electrons and 0.53 for holes (root mean square), with the largest misses on wide gaps. Their differences between two substrates under one metal beat predicting none, though for electrons only narrowly without the gaps of over 5 eV, but those between two metals on one substrate didn't: they were 0.44 eV off against 0.38, though 70% of those measured at 0.2 eV or more had the right sign. The works were compared with those of 62 pairs, mostly from liquid drops on ceramics or glass and then raised by 28% (the median by which the solid metals' calculated surface energies exceed their liquids' measured surface tensions), and were 0.76 J/m² too high on average, most of all on nitrides, SiC and diamond, and their differences were worse than predicting none (1.04 against 0.54 J/m²). The dipole is unchecked. Where two metals' barriers were calculated to differ by 0.65 eV or more, the measured difference was typically a third of that, so a ranking of metals is the calculation's, and may not hold in real contacts. The 25 electron barriers that were calculated at 0.6 eV or less, with 1.5 eV or more for holes, were 0.5 eV too low on average. About a fifth of the library was added after this comparison: most of its magnets, ordered alloys and semimetals, every crystal of over 24 atoms, and those with Pr, Nd or a noble gas. Eleven electron barriers with those metals, seven of them Cr's, were then 0.77 eV off, or 0.43 without Cr on BN, which was 2.2 eV too low. Three more were stopped unfinished.", "properties": {"electron barrier": {"bar": "missed, with an error in a change of substrate of 0.63 eV, against a bar of 0.40 and 1.31 for predicting no change", "least_change_taken_as_resolved": "0.65 eV"}, "hole barrier": {"bar": "missed, with an error in a change of substrate of 0.80 eV, against a bar of 0.40 and 1.71 for predicting no change", "least_change_taken_as_resolved": "0.8 eV"}}, "failed": {"a barrier's change between two metals on one substrate": "an error of 0.44 eV, against a bar of 0.40 and 0.38 for predicting no change", "work of separation": "an error in a change of 1.04 J/m², against a bar of 0.45 and 0.54 for predicting no change"}}, "known_limit": "Against measurements of liquid metals on crystals with a gap, this method's works of separation did worse than predicting no change. They are those of ideal, clean faces, and can be many times the measured ones, above all on diamond, SiC and nitrides.", "warnings": ["Nothing tests how far the two crystals would react in time, or whether this interface could be grown. Other faces, endings or oxygen contents can give very different values."], "substrate": {"formula": "In2Si2O7", "space_group": "C2/m", "lattice_lengths_A": [6.643, 8.621, 4.704], "face": "(110)", "cells_in_the_ending": 1, "outer_planes_before_relaxing": "O₂, In at 0.4 Å, Si at 0.9 Å, O at 1.6 Å", "on_the_relaxed_bare_face": "each element's outermost atom lies at a depth of 0.0 Å for O, 0.7 Å for In and 0.9 Å for Si", "hse06_gap_eV": 4.78, "r2scan_rvv10_gap_without_spin_orbit_coupling_eV": 3.6, "spin_orbit_coupling_included": true, "bare_ionisation_energy_eV": 8.75, "bare_electron_affinity_eV": 3.97}, "film": {"formula": "ScPt3", "space_group": "Pm-3m", "lattice_lengths_A": [3.973, 3.973, 3.973], "face": "(100)", "cells_in_the_ending": 1, "outer_planes_before_relaxing": "ScPt, Pt₂ at 2.0 Å", "on_the_relaxed_bare_face": "each element's outermost atom lies at a depth of 0.0 Å for Sc and 0.1 Å for Pt", "note": "The lattice lengths are the unstrained crystal's, and the bare levels the strained film's.", "bare_work_function_eV": 4.68}, "fit": "5 cells of ScPt₃(100) on 3 of In₂Si₂O₇(110), with [011] along [1-10], in 76.1 Å² and 192 atoms; the film is strained by +1.4% and −5.0% in the plane and +2.3% along its normal", "values": {"electron_barrier_eV": 0.57, "hole_barrier_eV": 4.21, "work_of_separation_J_per_m2": 2.36, "shortest_distance_across_A": 2.06, "interface_dipole_eV": 0.14}, "standard_errors": {}, "definitions": {"electron_barrier_eV": "The substrate's conduction edge less the Fermi level.", "hole_barrier_eV": "The Fermi level less the substrate's valence edge.", "work_of_separation_J_per_m2": "The energy to part the interface into two relaxed slabs, with the film still strained.", "shortest_distance_across_A": "The shortest distance between an atom of the substrate and one of the film.", "interface_dipole_eV": "How far joining raises the film's levels against the substrate's, from where a common vacuum level puts them."}, "search": ["the learned potential PET-MAD, with D3's dispersion, relaxed 32 placings of 2 pairs of endings, and has a work of separation of 2.54 J/m² for this one", "In₂Si₂O₇ ends, before relaxing and in one cell of its face, in O₂, In at 0.4 Å, Si at 0.9 Å, O at 1.6 Å", "ScPt₃ ends, before relaxing and in one cell of its face, in ScPt, Pt₂ at 2.0 Å"], "other_endings": ["in the same DFT with ScPt₃ ending in Pt₂, ScPt at 2.0 Å, which ranks 1.19 J/m² behind: electron barrier 1.45 eV, hole barrier 3.33 eV, dipole −0.18 eV and work of separation 1.17 J/m², with a bare work function of 5.24 eV for ScPt₃ and Pt–O nearest across (its joined cell's furthest atom, of O, moved 0.76 Å)"], "bonding": "shortest distance across 2.06 Å (Sc–O, the film's atom first); contacts within 1.17 times their covalent radii and 0.7 Å of both atoms' shortest: Sc–O 9.2 per nm² at 2.06–2.23 Å, Pt–O 2.6 per nm² at 2.35 Å, Pt–In 3.9 per nm² at 2.57–2.62 Å, Sc–Si 1.3 per nm² at 2.83 Å", "structure": {"cell_A": [[-0.734, 5.392, 0.0], [-14.112, 0.0, 0.0], [0.0, 0.0, 44.8]], "symbols": "O O In Si O O O Si In O O O O In Si O O O Si In O O O O In Si O O O Si In O O O O In Si O O O Si In O O O O In Si O O O Si In O O O O In Si O O O Si In O O O O In Si O O O Si In O O O O In Si O O O Si In O O O O In Si O O O Si In O O O O In Si O O O Si In O O O O In Si O O O Si In O O O O In Si O O O Si In O O Pt Pt Sc Pt Pt Pt Sc Pt Pt Pt Sc Pt Pt Pt Sc Pt Pt Pt Sc Pt Pt Pt Sc Pt Pt Pt Sc Pt Pt Pt Sc Pt Pt Pt Sc Pt Pt Pt Sc Pt Pt Pt Sc Pt Pt Pt Sc Pt Pt Pt Sc Pt Pt Pt Sc Pt Pt Pt Sc Pt", "substrate_atoms": 132, "positions_from_the_learned_potential_A": [[-6.76, 0.38, 6.74], [-9.83, 2.64, 6.52], [-8.44, 4.0, 7.21], [-6.02, 1.64, 7.46], [-7.12, 2.64, 8.21], [-5.06, 1.06, 8.64], [-9.1, 4.26, 9.17], [-9.24, 0.08, 9.82], [-7.64, 2.99, 10.28], [-6.54, 4.82, 10.61], [-8.34, 1.05, 10.78], [-6.22, 2.23, 11.83], [-8.81, 3.91, 11.84], [-6.91, 0.28, 12.27], [-5.3, 3.25, 12.72], [-6.22, 4.39, 13.45], [-9.26, 2.39, 13.86], [-7.59, 0.4, 14.27], [-8.51, 1.54, 15.0], [-6.91, 4.51, 15.45], [-5.0, 0.87, 15.88], [-7.59, 2.55, 15.89], [-5.49, 3.73, 17.01], [-7.34, 0.02, 17.02], [-6.17, 1.77, 17.45], [-9.27, 4.75, 17.9], [-9.46, 0.49, 18.63], [-8.52, 3.89, 19.04], [-6.86, 1.9, 19.45], [-7.78, 3.03, 20.18], [-5.44, 0.62, 20.63], [-8.97, 2.37, 21.06], [-6.86, 4.05, 21.07], [-9.39, 5.25, 22.05], [-6.62, 1.56, 22.18], [-5.45, 3.28, 22.6], [-7.85, 0.9, 23.0], [-8.87, 1.94, 23.74], [-7.09, 0.11, 24.19], [-6.47, 3.29, 24.57], [-6.92, 4.71, 25.23], [-9.37, 2.48, 25.69], [-7.79, 4.72, 26.63], [-5.58, 5.38, 25.81], [-2.06, 0.38, 6.74], [-5.12, 2.64, 6.52], [-3.73, 4.0, 7.21], [-1.32, 1.64, 7.46], [-2.42, 2.64, 8.21], [-0.35, 1.06, 8.64], [-4.39, 4.26, 9.17], [-4.53, 0.08, 9.82], [-2.94, 2.99, 10.28], [-1.83, 4.82, 10.61], [-3.64, 1.05, 10.78], [-1.52, 2.23, 11.83], [-4.11, 3.91, 11.84], [-2.2, 0.28, 12.27], [-0.6, 3.25, 12.72], [-1.52, 4.39, 13.45], [-4.55, 2.39, 13.86], [-2.89, 0.4, 14.27], [-3.81, 1.54, 15.0], [-2.2, 4.51, 15.45], [-0.3, 0.87, 15.88], [-2.89, 2.55, 15.89], [-0.78, 3.73, 17.01], [-2.64, 0.02, 17.02], [-1.47, 1.77, 17.45], [-4.57, 4.75, 17.9], [-4.75, 0.49, 18.63], [-3.82, 3.89, 19.04], [-2.15, 1.9, 19.45], [-3.08, 3.03, 20.18], [-0.73, 0.62, 20.63], [-4.27, 2.37, 21.06], [-2.15, 4.05, 21.07], [-4.83, 5.27, 22.36], [-1.91, 1.47, 22.3], [-0.74, 3.26, 22.6], [-3.14, 0.9, 23.21], [-4.05, 2.11, 23.88], [-2.44, 0.04, 24.41], [-1.42, 3.42, 24.57], [-2.24, 4.57, 25.39], [-4.99, 2.21, 25.81], [-3.12, 3.77, 26.53], [-0.38, 0.13, 26.08], [-11.47, 0.38, 6.74], [-0.42, 2.64, 6.52], [-13.14, 4.0, 7.21], [-10.72, 1.64, 7.46], [-11.82, 2.64, 8.21], [-9.76, 1.06, 8.64], [-13.8, 4.26, 9.17], [-13.94, 0.08, 9.82], [-12.35, 2.99, 10.28], [-11.24, 4.82, 10.61], [-13.05, 1.05, 10.78], [-10.93, 2.23, 11.83], [-13.51, 3.91, 11.84], [-11.61, 0.28, 12.27], [-10.0, 3.25, 12.72], [-10.93, 4.39, 13.45], [-13.96, 2.39, 13.86], [-12.3, 0.4, 14.27], [-13.22, 1.54, 15.0], [-11.61, 4.51, 15.45], [-9.71, 0.87, 15.88], [-12.3, 2.55, 15.89], [-10.19, 3.73, 17.01], [-12.05, 0.02, 17.02], [-10.88, 1.77, 17.45], [-13.97, 4.75, 17.9], [-14.16, 0.49, 18.63], [-13.23, 3.89, 19.04], [-11.56, 1.9, 19.45], [-12.48, 3.03, 20.18], [-10.14, 0.62, 20.63], [-13.68, 2.37, 21.06], [-11.56, 4.05, 21.07], [-14.18, 5.25, 22.29], [-11.28, 1.46, 22.31], [-10.14, 3.3, 22.5], [-12.52, 0.87, 23.18], [-13.38, 2.09, 23.85], [-11.9, 0.0, 24.43], [-10.33, 4.0, 24.44], [-11.51, 4.67, 25.32], [-14.07, 2.37, 25.84], [-12.05, 3.4, 26.17], [-10.05, 0.32, 26.36], [-10.39, 4.96, 38.28], [-13.13, 4.43, 38.27], [-11.58, 3.35, 36.38], [-11.21, 0.65, 36.31], [-10.39, 4.96, 34.31], [-13.14, 4.42, 34.31], [-11.56, 3.29, 32.27], [-11.17, 0.6, 32.3], [-10.29, 4.8, 30.12], [-13.13, 4.36, 30.29], [-11.69, 3.22, 28.17], [-11.34, 0.59, 28.33], [-12.77, 1.73, 38.28], [-1.4, 1.19, 38.27], [-13.96, 0.11, 36.38], [-14.33, 2.81, 36.31], [-12.77, 1.73, 34.31], [-1.41, 1.19, 34.31], [-13.96, 0.09, 32.32], [-14.31, 2.79, 32.3], [-12.77, 1.64, 30.31], [-1.44, 1.2, 30.33], [-13.99, 0.03, 28.05], [-14.38, 2.72, 28.36], [-4.15, 0.65, 38.28], [-6.9, 0.11, 38.27], [-6.08, 4.42, 36.38], [-5.71, 1.73, 36.31], [-4.16, 0.65, 34.31], [-6.9, 0.11, 34.31], [-6.11, 4.46, 32.29], [-5.71, 1.75, 32.31], [-4.22, 0.77, 30.25], [-6.9, 0.14, 30.12], [-6.02, 4.85, 27.88], [-5.85, 2.09, 28.25], [-1.77, 3.89, 38.28], [-4.52, 3.35, 38.27], [-2.96, 2.27, 36.38], [-3.33, 4.96, 36.31], [-1.77, 3.88, 34.31], [-4.52, 3.34, 34.31], [-2.98, 2.3, 32.3], [-3.35, 4.99, 32.32], [-1.79, 3.91, 30.3], [-4.57, 3.47, 30.29], [-2.98, 2.49, 28.19], [-3.37, 5.18, 28.37], [-7.27, 2.81, 38.28], [-10.02, 2.27, 38.27], [-8.46, 1.19, 36.38], [-8.83, 3.89, 36.31], [-7.27, 2.81, 34.31], [-10.02, 2.27, 34.31], [-8.44, 1.17, 32.29], [-8.85, 3.89, 32.3], [-7.3, 2.84, 30.35], [-9.99, 2.09, 30.29], [-8.44, 0.4, 27.8], [-8.78, 3.02, 28.14]], "relaxed_positions_A": [[-6.76, 0.38, 6.74], [-9.83, 2.64, 6.52], [-8.44, 4.0, 7.21], [-6.02, 1.64, 7.46], [-7.12, 2.64, 8.21], [-5.06, 1.06, 8.64], [-9.1, 4.26, 9.17], [-9.24, 0.08, 9.82], [-7.64, 2.99, 10.28], [-6.54, 4.82, 10.61], [-8.34, 1.05, 10.78], [-6.22, 2.23, 11.83], [-8.81, 3.91, 11.84], [-6.91, 0.28, 12.27], [-5.3, 3.25, 12.72], [-6.22, 4.39, 13.45], [-9.26, 2.39, 13.86], [-7.59, 0.4, 14.27], [-8.51, 1.54, 15.0], [-6.91, 4.51, 15.45], [-5.0, 0.87, 15.88], [-7.59, 2.55, 15.89], [-5.49, 3.73, 17.01], [-7.34, 0.02, 17.02], [-6.17, 1.77, 17.45], [-9.27, 4.75, 17.9], [-9.46, 0.49, 18.63], [-8.52, 3.89, 19.04], [-6.86, 1.9, 19.45], [-7.78, 3.03, 20.18], [-5.44, 0.62, 20.63], [-8.97, 2.37, 21.06], [-6.86, 4.05, 21.07], [-9.38, 5.24, 22.02], [-6.62, 1.58, 22.15], [-5.44, 3.28, 22.63], [-7.83, 0.89, 22.98], [-8.85, 1.92, 23.73], [-7.02, 0.09, 24.13], [-6.44, 3.29, 24.58], [-6.9, 4.72, 25.23], [-9.3, 2.48, 25.71], [-7.82, 4.76, 26.59], [-5.56, 5.39, 25.82], [-2.06, 0.38, 6.74], [-5.12, 2.64, 6.52], [-3.73, 4.0, 7.21], [-1.32, 1.64, 7.46], [-2.42, 2.64, 8.21], [-0.35, 1.06, 8.64], [-4.39, 4.26, 9.17], [-4.53, 0.08, 9.82], [-2.94, 2.99, 10.28], [-1.83, 4.82, 10.61], [-3.64, 1.05, 10.78], [-1.52, 2.23, 11.83], [-4.11, 3.91, 11.84], [-2.2, 0.28, 12.27], [-0.6, 3.25, 12.72], [-1.52, 4.39, 13.45], [-4.55, 2.39, 13.86], [-2.89, 0.4, 14.27], [-3.81, 1.54, 15.0], [-2.2, 4.51, 15.45], [-0.3, 0.87, 15.88], [-2.89, 2.55, 15.89], [-0.78, 3.73, 17.01], [-2.64, 0.02, 17.02], [-1.47, 1.77, 17.45], [-4.57, 4.75, 17.9], [-4.75, 0.49, 18.63], [-3.82, 3.89, 19.04], [-2.15, 1.9, 19.45], [-3.08, 3.03, 20.18], [-0.73, 0.62, 20.63], [-4.27, 2.37, 21.06], [-2.15, 4.05, 21.07], [-4.81, 5.27, 22.31], [-1.91, 1.48, 22.27], [-0.72, 3.26, 22.61], [-3.12, 0.89, 23.2], [-4.04, 2.09, 23.87], [-2.43, -0.01, 24.37], [-1.4, 3.41, 24.56], [-2.24, 4.55, 25.38], [-4.96, 2.22, 25.85], [-3.14, 3.73, 26.49], [-0.41, 0.13, 26.09], [-11.47, 0.38, 6.74], [-0.42, 2.64, 6.52], [-13.14, 4.0, 7.21], [-10.72, 1.64, 7.46], [-11.82, 2.64, 8.21], [-9.76, 1.06, 8.64], [-13.8, 4.26, 9.17], [-13.94, 0.08, 9.82], [-12.35, 2.99, 10.28], [-11.24, 4.82, 10.61], [-13.05, 1.05, 10.78], [-10.93, 2.23, 11.83], [-13.51, 3.91, 11.84], [-11.61, 0.28, 12.27], [-10.0, 3.25, 12.72], [-10.93, 4.39, 13.45], [-13.96, 2.39, 13.86], [-12.3, 0.4, 14.27], [-13.22, 1.54, 15.0], [-11.61, 4.51, 15.45], [-9.71, 0.87, 15.88], [-12.3, 2.55, 15.89], [-10.19, 3.73, 17.01], [-12.05, 0.02, 17.02], [-10.88, 1.77, 17.45], [-13.97, 4.75, 17.9], [-14.16, 0.49, 18.63], [-13.23, 3.89, 19.04], [-11.56, 1.9, 19.45], [-12.48, 3.03, 20.18], [-10.14, 0.62, 20.63], [-13.68, 2.37, 21.06], [-11.56, 4.05, 21.07], [-14.17, 5.25, 22.24], [-11.28, 1.46, 22.28], [-10.13, 3.3, 22.53], [-12.51, 0.85, 23.16], [-13.36, 2.06, 23.84], [-11.89, -0.07, 24.37], [-10.28, 4.02, 24.45], [-11.48, 4.67, 25.31], [-14.06, 2.36, 25.86], [-12.01, 3.41, 26.17], [-10.07, 0.38, 26.33], [-10.4, 4.96, 38.31], [-13.15, 4.42, 38.3], [-11.59, 3.34, 36.4], [-11.23, 0.65, 36.34], [-10.4, 4.96, 34.34], [-13.15, 4.42, 34.34], [-11.58, 3.28, 32.28], [-11.2, 0.59, 32.32], [-10.34, 4.8, 30.19], [-13.14, 4.37, 30.29], [-11.7, 3.22, 28.2], [-11.32, 0.57, 28.31], [-12.79, 1.73, 38.31], [-1.42, 1.19, 38.3], [-13.98, 0.11, 36.4], [-14.34, 2.81, 36.34], [-12.79, 1.73, 34.34], [-1.42, 1.19, 34.34], [-13.98, 0.1, 32.31], [-14.34, 2.79, 32.32], [-12.78, 1.65, 30.32], [-1.46, 1.21, 30.31], [-14.02, 0.04, 28.09], [-14.39, 2.76, 28.38], [-4.17, 0.65, 38.31], [-6.92, 0.11, 38.3], [-6.1, 4.42, 36.4], [-5.73, 1.73, 36.34], [-4.17, 0.65, 34.34], [-6.92, 0.11, 34.34], [-6.12, 4.46, 32.29], [-5.73, 1.74, 32.34], [-4.23, 0.75, 30.26], [-6.94, 0.11, 30.12], [-6.05, 4.84, 27.93], [-5.91, 2.08, 28.29], [-1.79, 3.88, 38.31], [-4.54, 3.34, 38.3], [-2.98, 2.27, 36.4], [-3.35, 4.96, 36.34], [-1.79, 3.88, 34.34], [-4.54, 3.34, 34.34], [-3.0, 2.3, 32.3], [-3.37, 4.99, 32.33], [-1.81, 3.92, 30.32], [-4.58, 3.45, 30.28], [-2.96, 2.47, 28.22], [-3.4, 5.16, 28.34], [-7.29, 2.81, 38.31], [-10.04, 2.27, 38.3], [-8.48, 1.19, 36.4], [-8.85, 3.88, 36.34], [-7.29, 2.8, 34.34], [-10.04, 2.26, 34.34], [-8.46, 1.16, 32.31], [-8.85, 3.9, 32.34], [-7.31, 2.81, 30.42], [-10.02, 2.1, 30.3], [-8.47, 0.38, 27.84], [-8.7, 3.02, 28.17]], "largest_force_eV_per_A": 0.049}, "run_times": ["structure search with the learned potential PET-MAD and D3 (192 atoms): 727 s on 16 vCPUs (Intel Xeon).", "r²SCAN+rVV10 potentials and edges of a bulk crystal in our DFT code (11 atoms): 7 s on 16 vCPUs (AMD EPYC).", "HSE06 band edges of a bulk crystal in our DFT code (11 atoms): 8 s on 16 vCPUs (AMD EPYC).", "r²SCAN+rVV10 relaxation of a slab in our DFT code, 5 runs (60 to 192 atoms): 77 to 2,488 s each on 16 vCPUs (Intel Xeon).", "r²SCAN+rVV10 single point of a slab in our DFT code, 5 runs (60 to 192 atoms): 73 to 506 s each on 16 vCPUs (Intel Xeon)."]}